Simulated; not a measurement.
{"series": "Selective deposition: Ru(tmm)(CO)₃ [tricarbonyl(trimethylenemethane)ruthenium] on a layer of each inhibitor on amorphous Ta₂O₅ with 4.7 OH per nm²", "what_changes": "the inhibitor", "about": "These values are gathered from the members' own records, and the series may have further members that aren't given here. A pair of members is compared in the methods that have both. The methods disagree on it if two put it in opposite orders, each by more than any stated margin, and it's otherwise too close to tell if one is within that margin. Signs are counted likewise. A percentage is null where the mean size is within the margin. Agreement between methods doesn't show that they're right.", "quantities": [{"quantity": "the whole precursor's adsorption energy on the full layer, in eV", "methods_and_checks": ["Plane-wave PAW DFT on slabs in the DFT code. Learned potentials proposed the structures, r²SCAN+rVV10 converged them, and any other method is a single point on those. Energies have no zero-point terms. Each member has the fastest of its searched reactions, by transition-state theory at 250 °C and 10 Pa, so the sort can change along the series. A product can fall back until its by-product leaves, or until a further step uses it up, which is assumed to take a second. An H atom that splits off an arriving molecule on a metal is assumed not to return. The layer is one packing in a small periodic cell, on an ideal slab, and a missing molecule repeats in every cell. A real layer has a range of gaps, and boundaries and dirt, and can spread aside to make room. A co-reactant can also change it, as by hydrolysing a silane's remaining ligands. So these numbers don't say whether a real film grows. No barrier in a layer has been checked against a measurement. Forty cases on layers were searched again, from another seed and with twice the effort. In r²SCAN+rVV10, 76 bound states moved by 0.06 eV on average (5% of the binding), and three were lower by 0.2 to 0.9 eV. 126 reactions' tops moved by 0.15 eV (13% of their mean distance from the gas's level): 12 were lower by 0.2 to 1.3 eV, and 14 higher by 0.2 to 1.0. So the fastest rate at 250 °C moved over a hundredfold on 17 of 75 faces. Both searches share their potentials and their rules for sites, and can miss the same path. These are calculated steps on ideal slabs, and no forecast of whether or where a film grows, even where the methods agree. A rule that we built on such steps called 22 of 50 published cases of selective deposition rightly (44%), where always saying “no selectivity” gets 25."], "members": [{"member": "AcOH [acetic acid]", "r²SCAN+rVV10": -0.88, "rev-vdW-DF2": -0.65, "optB88-vdW": -1.02, "HSE06-D3(BJ)": -0.89, "ωB97M-V": -0.94}, {"member": "BuPO₃H₂ [butylphosphonic acid]", "r²SCAN+rVV10": -0.55, "rev-vdW-DF2": -0.44, "optB88-vdW": -0.72, "HSE06-D3(BJ)": -0.51, "ωB97M-V": -0.63}, {"member": "BuSH [butanethiol]", "r²SCAN+rVV10": -0.69, "rev-vdW-DF2": -0.55, "optB88-vdW": -0.85, "HSE06-D3(BJ)": -0.68}, {"member": "EtOH [ethanol]", "r²SCAN+rVV10": -0.52, "rev-vdW-DF2": -0.41, "optB88-vdW": -0.67, "HSE06-D3(BJ)": -0.55, "ωB97M-V": -0.58}, {"member": "Hacac [acetylacetone (enol)]", "r²SCAN+rVV10": -0.72, "rev-vdW-DF2": -0.63, "optB88-vdW": -0.89, "HSE06-D3(BJ)": -0.74, "ωB97M-V": -0.77}, {"member": "Si(nPr)(OMe)₃ [trimethoxy(propyl)silane]", "r²SCAN+rVV10": -0.7, "rev-vdW-DF2": -0.62, "optB88-vdW": -0.89, "HSE06-D3(BJ)": -0.74, "ωB97M-V": -0.72}, {"member": "SiMe₂(NMe₂)₂ [bis(dimethylamino)dimethylsilane]", "r²SCAN+rVV10": -0.44, "rev-vdW-DF2": -0.37, "optB88-vdW": -0.58, "HSE06-D3(BJ)": -0.44}, {"member": "SiMe₃(NMe₂) [(dimethylamino)trimethylsilane]", "r²SCAN+rVV10": -0.54, "rev-vdW-DF2": -0.48, "optB88-vdW": -0.73, "HSE06-D3(BJ)": -0.57, "ωB97M-V": -0.62}, {"member": "aniline", "r²SCAN+rVV10": -0.57, "rev-vdW-DF2": -0.46, "optB88-vdW": -0.74, "HSE06-D3(BJ)": -0.56, "ωB97M-V": -0.63}]}, {"quantity": "the energy of the fastest reaction's top on the full layer, from the reactants, in eV", "methods_and_checks": ["Plane-wave PAW DFT on slabs in the DFT code. Learned potentials proposed the structures, r²SCAN+rVV10 converged them, and any other method is a single point on those. Energies have no zero-point terms. Each member has the fastest of its searched reactions, by transition-state theory at 250 °C and 10 Pa, so the sort can change along the series. A product can fall back until its by-product leaves, or until a further step uses it up, which is assumed to take a second. An H atom that splits off an arriving molecule on a metal is assumed not to return. The layer is one packing in a small periodic cell, on an ideal slab, and a missing molecule repeats in every cell. A real layer has a range of gaps, and boundaries and dirt, and can spread aside to make room. A co-reactant can also change it, as by hydrolysing a silane's remaining ligands. So these numbers don't say whether a real film grows. No barrier in a layer has been checked against a measurement. Forty cases on layers were searched again, from another seed and with twice the effort. In r²SCAN+rVV10, 76 bound states moved by 0.06 eV on average (5% of the binding), and three were lower by 0.2 to 0.9 eV. 126 reactions' tops moved by 0.15 eV (13% of their mean distance from the gas's level): 12 were lower by 0.2 to 1.3 eV, and 14 higher by 0.2 to 1.0. So the fastest rate at 250 °C moved over a hundredfold on 17 of 75 faces. Both searches share their potentials and their rules for sites, and can miss the same path. These are calculated steps on ideal slabs, and no forecast of whether or where a film grows, even where the methods agree. A rule that we built on such steps called 22 of 50 published cases of selective deposition rightly (44%), where always saying “no selectivity” gets 25."], "members": [{"member": "AcOH [acetic acid]", "note": "Ru(tmm)(CO)₃ → Ru(tmm)(CO)₂* + CO.", "r²SCAN+rVV10": 0.91, "rev-vdW-DF2": 1.15, "optB88-vdW": 0.62, "HSE06-D3(BJ)": 0.88, "ωB97M-V": 0.6}, {"member": "BuPO₃H₂ [butylphosphonic acid]", "note": "[C₄H₁₀O₃P]* + Ru(tmm)(CO)₃ → [C₄H₁₀O₃P]Ru(tmm)(CO)₂* + CO, where the inhibitor's group is in square brackets. Its top is a constrained structure, and no saddle.", "r²SCAN+rVV10": 2.26, "rev-vdW-DF2": 2.51, "optB88-vdW": 2.04, "HSE06-D3(BJ)": 2.43, "ωB97M-V": 1.88}, {"member": "BuSH [butanethiol]", "note": "O–H* + Ru(tmm)(CO)₃ → O–Ru(CO)₃(tmm·H)*. Somewhere on its path other bonds changed too, or an inhibitor was pushed up.", "r²SCAN+rVV10": 0.95, "rev-vdW-DF2": 1.08, "optB88-vdW": 0.78, "HSE06-D3(BJ)": 0.99}, {"member": "EtOH [ethanol]", "note": "[C₂H₅O]* + Ru(tmm)(CO)₃ → [C₂H₅O]Ru(tmm)(CO)₂* + CO, where the inhibitor's group is in square brackets. Its top is a constrained structure, and no saddle.", "r²SCAN+rVV10": 1.58, "rev-vdW-DF2": 1.79, "optB88-vdW": 1.44, "HSE06-D3(BJ)": 1.71, "ωB97M-V": 1.51}, {"member": "Hacac [acetylacetone (enol)]", "note": "Ru(tmm)(CO)₃ → Ru(tmm)(CO)₂* + CO.", "r²SCAN+rVV10": 1.31, "rev-vdW-DF2": 1.38, "optB88-vdW": 1.03, "HSE06-D3(BJ)": 1.31, "ωB97M-V": 1.06}, {"member": "Si(nPr)(OMe)₃ [trimethoxy(propyl)silane]", "note": "O–H* + Ru(tmm)(CO)₃ → O–Ru(CO)₃(tmm·H)*.", "r²SCAN+rVV10": 0.74, "rev-vdW-DF2": 0.92, "optB88-vdW": 0.55, "HSE06-D3(BJ)": 0.79, "ωB97M-V": 0.73}, {"member": "SiMe₂(NMe₂)₂ [bis(dimethylamino)dimethylsilane]", "note": "[C₄H₁₂NSi]* + Ru(tmm)(CO)₃ → [C₄H₁₂NSi]Ru(tmm)(CO)₂* + CO, where the inhibitor's group is in square brackets.", "r²SCAN+rVV10": 1.39, "rev-vdW-DF2": 1.48, "optB88-vdW": 1.15, "HSE06-D3(BJ)": 1.49}, {"member": "SiMe₃(NMe₂) [(dimethylamino)trimethylsilane]", "note": "Ru(tmm)(CO)₃ → Ru(tmm)(CO)₂* + CO. Its top is a constrained structure, and no saddle. Somewhere on its path other bonds changed too, or an inhibitor was pushed up.", "rev-vdW-DF2": 5.77, "optB88-vdW": 5.45, "HSE06-D3(BJ)": 5.61, "ωB97M-V": 5.1}, {"member": "aniline", "note": "[C₆H₆N]* + Ru(tmm)(CO)₃ → [C₆H₆N]Ru(tmm)(CO)₂* + CO, where the inhibitor's group is in square brackets.", "r²SCAN+rVV10": 1.91, "rev-vdW-DF2": 2.14, "optB88-vdW": 1.7, "HSE06-D3(BJ)": 1.94, "ωB97M-V": 1.45}]}, {"quantity": "the whole precursor's adsorption energy on the layer with one molecule missing, in eV", "methods_and_checks": ["Plane-wave PAW DFT on slabs in the DFT code. Learned potentials proposed the structures, r²SCAN+rVV10 converged them, and any other method is a single point on those. Energies have no zero-point terms. Each member has the fastest of its searched reactions, by transition-state theory at 250 °C and 10 Pa, so the sort can change along the series. A product can fall back until its by-product leaves, or until a further step uses it up, which is assumed to take a second. An H atom that splits off an arriving molecule on a metal is assumed not to return. The layer is one packing in a small periodic cell, on an ideal slab, and a missing molecule repeats in every cell. A real layer has a range of gaps, and boundaries and dirt, and can spread aside to make room. A co-reactant can also change it, as by hydrolysing a silane's remaining ligands. So these numbers don't say whether a real film grows. No barrier in a layer has been checked against a measurement. Forty cases on layers were searched again, from another seed and with twice the effort. In r²SCAN+rVV10, 76 bound states moved by 0.06 eV on average (5% of the binding), and three were lower by 0.2 to 0.9 eV. 126 reactions' tops moved by 0.15 eV (13% of their mean distance from the gas's level): 12 were lower by 0.2 to 1.3 eV, and 14 higher by 0.2 to 1.0. So the fastest rate at 250 °C moved over a hundredfold on 17 of 75 faces. Both searches share their potentials and their rules for sites, and can miss the same path. These are calculated steps on ideal slabs, and no forecast of whether or where a film grows, even where the methods agree. A rule that we built on such steps called 22 of 50 published cases of selective deposition rightly (44%), where always saying “no selectivity” gets 25."], "members": [{"member": "AcOH [acetic acid]", "r²SCAN+rVV10": -1.16, "rev-vdW-DF2": -1.0, "optB88-vdW": -1.38, "HSE06-D3(BJ)": -1.25, "ωB97M-V": -1.21}, {"member": "BuPO₃H₂ [butylphosphonic acid]", "r²SCAN+rVV10": -0.67, "rev-vdW-DF2": -0.57, "optB88-vdW": -0.89, "HSE06-D3(BJ)": -0.65, "ωB97M-V": -0.74}, {"member": "BuSH [butanethiol]", "r²SCAN+rVV10": -0.98, "rev-vdW-DF2": -0.9, "optB88-vdW": -1.25, "HSE06-D3(BJ)": -1.09, "ωB97M-V": -1.05}, {"member": "EtOH [ethanol]", "r²SCAN+rVV10": -0.65, "rev-vdW-DF2": -0.54, "optB88-vdW": -0.8, "HSE06-D3(BJ)": -0.71, "ωB97M-V": -0.72}, {"member": "Hacac [acetylacetone (enol)]", "r²SCAN+rVV10": -0.87, "rev-vdW-DF2": -0.78, "optB88-vdW": -1.08, "HSE06-D3(BJ)": -0.95, "ωB97M-V": -0.88}, {"member": "Si(nPr)(OMe)₃ [trimethoxy(propyl)silane]", "r²SCAN+rVV10": -0.71, "rev-vdW-DF2": -0.58, "optB88-vdW": -0.82, "HSE06-D3(BJ)": -0.79, "ωB97M-V": -0.76}, {"member": "SiMe₂(NMe₂)₂ [bis(dimethylamino)dimethylsilane]", "r²SCAN+rVV10": -0.53, "rev-vdW-DF2": -0.41, "optB88-vdW": -0.7, "HSE06-D3(BJ)": -0.56, "ωB97M-V": -0.56}, {"member": "SiMe₃(NMe₂) [(dimethylamino)trimethylsilane]", "r²SCAN+rVV10": -0.48, "rev-vdW-DF2": -0.47, "optB88-vdW": -0.66, "HSE06-D3(BJ)": -0.55, "ωB97M-V": -0.52}, {"member": "aniline", "r²SCAN+rVV10": -0.63, "rev-vdW-DF2": -0.5, "optB88-vdW": -0.77, "HSE06-D3(BJ)": -0.65, "ωB97M-V": -0.72}]}, {"quantity": "the energy of the fastest reaction's top on the layer with one molecule missing, from the reactants, in eV", "methods_and_checks": ["Plane-wave PAW DFT on slabs in the DFT code. Learned potentials proposed the structures, r²SCAN+rVV10 converged them, and any other method is a single point on those. Energies have no zero-point terms. Each member has the fastest of its searched reactions, by transition-state theory at 250 °C and 10 Pa, so the sort can change along the series. A product can fall back until its by-product leaves, or until a further step uses it up, which is assumed to take a second. An H atom that splits off an arriving molecule on a metal is assumed not to return. The layer is one packing in a small periodic cell, on an ideal slab, and a missing molecule repeats in every cell. A real layer has a range of gaps, and boundaries and dirt, and can spread aside to make room. A co-reactant can also change it, as by hydrolysing a silane's remaining ligands. So these numbers don't say whether a real film grows. No barrier in a layer has been checked against a measurement. Forty cases on layers were searched again, from another seed and with twice the effort. In r²SCAN+rVV10, 76 bound states moved by 0.06 eV on average (5% of the binding), and three were lower by 0.2 to 0.9 eV. 126 reactions' tops moved by 0.15 eV (13% of their mean distance from the gas's level): 12 were lower by 0.2 to 1.3 eV, and 14 higher by 0.2 to 1.0. So the fastest rate at 250 °C moved over a hundredfold on 17 of 75 faces. Both searches share their potentials and their rules for sites, and can miss the same path. These are calculated steps on ideal slabs, and no forecast of whether or where a film grows, even where the methods agree. A rule that we built on such steps called 22 of 50 published cases of selective deposition rightly (44%), where always saying “no selectivity” gets 25."], "members": [{"member": "AcOH [acetic acid]", "note": "O–H* + Ru(tmm)(CO)₃ → O–Ru(CO)₃(tmm·H)*.", "r²SCAN+rVV10": 0.02, "rev-vdW-DF2": 0.1, "optB88-vdW": -0.27, "HSE06-D3(BJ)": -0.11, "ωB97M-V": -0.01}, {"member": "BuPO₃H₂ [butylphosphonic acid]", "note": "[C₄H₁₀O₃P]* + Ru(tmm)(CO)₃ → [C₄H₁₀O₃P]Ru(tmm)(CO)₂* + CO, where the inhibitor's group is in square brackets.", "r²SCAN+rVV10": 1.44, "rev-vdW-DF2": 1.56, "optB88-vdW": 1.23, "HSE06-D3(BJ)": 1.59, "ωB97M-V": 1.33}, {"member": "BuSH [butanethiol]", "note": "O–H* + Ru(tmm)(CO)₃ → O–Ru(CO)₃(tmm·H)*.", "r²SCAN+rVV10": -0.01, "rev-vdW-DF2": 0.1, "optB88-vdW": -0.26, "HSE06-D3(BJ)": -0.12, "ωB97M-V": -0.09}, {"member": "EtOH [ethanol]", "note": "O–H* + Ru(tmm)(CO)₃ → O–Ru(CO)₃(tmm·H)*.", "r²SCAN+rVV10": 0.59, "rev-vdW-DF2": 0.78, "optB88-vdW": 0.48, "HSE06-D3(BJ)": 0.71, "ωB97M-V": 0.57}, {"member": "Hacac [acetylacetone (enol)]", "note": "Ru(tmm)(CO)₃ → Ru(tmm)(CO)₂* + CO.", "r²SCAN+rVV10": 0.79, "rev-vdW-DF2": 0.9, "optB88-vdW": 0.49, "HSE06-D3(BJ)": 0.71, "ωB97M-V": 0.58}, {"member": "Si(nPr)(OMe)₃ [trimethoxy(propyl)silane]", "note": "O–H* + Ru(tmm)(CO)₃ → O–Ru(CO)₃(tmm·H)*.", "r²SCAN+rVV10": 0.42, "rev-vdW-DF2": 0.5, "optB88-vdW": 0.22, "HSE06-D3(BJ)": 0.44, "ωB97M-V": 0.65}, {"member": "SiMe₂(NMe₂)₂ [bis(dimethylamino)dimethylsilane]", "note": "O–H* + Ru(tmm)(CO)₃ → O–Ru(CO)₃(tmm·H)*. Its top is a constrained structure, and no saddle.", "r²SCAN+rVV10": 0.69, "rev-vdW-DF2": 0.71, "optB88-vdW": 0.48, "HSE06-D3(BJ)": 0.68, "ωB97M-V": 0.73}, {"member": "SiMe₃(NMe₂) [(dimethylamino)trimethylsilane]", "note": "Ru(tmm)(CO)₃ → Ru(tmm)(CO)₂* + CO.", "r²SCAN+rVV10": 1.61, "rev-vdW-DF2": 1.74, "optB88-vdW": 1.34, "HSE06-D3(BJ)": 1.63, "ωB97M-V": 1.35}, {"member": "aniline", "note": "O–H* + Ru(tmm)(CO)₃ → O–Ru(CO)₃(tmm·H)*. Somewhere on its path other bonds changed too, or an inhibitor was pushed up.", "r²SCAN+rVV10": 0.61, "rev-vdW-DF2": 0.69, "optB88-vdW": 0.42, "HSE06-D3(BJ)": 0.64, "ωB97M-V": 0.58}]}]}